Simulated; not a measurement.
{"formula": "Y7Ir3", "space_group": "P6_3mc", "property": "orbital make-up of the electronic states", "method": {"name": "r²SCAN, with Löwdin's projections of the states", "program": "our DFT code", "known_error": "In our tests on 61 crystals, our DFT code and VASP agreed within 0.05 eV on a centre and 1 point on a share nine times in ten, but another choice of orbitals often changes a share by 10 to 60% of itself, and typically moves a centre by 0.1 eV, or by 0.3 for an early metal's d and 0.7 for a metal's p."}, "notes": ["Our DFT code projects the states on free atoms' orbitals, made orthogonal by Löwdin's method, and our own script averages over energy, so counts and shares are approximate.", "A shell's centre is the mean energy of the middle 80% of its filled states, over all its element's atoms, and its marks are the means around their 10% and 90% points. Its count includes its share of the bonds, so a formally empty shell has one too.", "Energies are from the Fermi level, and states are counted down to −12 eV, or −17 for Y 4d. A shell may have gaps between its marks, so its centre is a mean and needn't be a level. Weight in a distant band can pull a mark far out, and the centre too.", "Densities of states are of both spins, and are converged to about 5%, except beside narrow peaks and in dips. Those at the Fermi level are averaged over about 0.1 eV, so beside a steep edge they take in its tail.", "The rest of the states lies in shells that aren't named, such as most elements' outer s, or in no orbital, as between the atoms. Most metals' empty p shells aren't projected on, so their neighbours' counts and shares take in part of that weight.", "The d shell of Y is wide enough to take in part of the neighbours' states, so its weight in the filled states and at the Fermi level can be too high.", "These states are calculated without spin–orbit coupling, which would split Ir 5d."], "caution": "The crystal's structure or ground state is in some doubt; see the notes after the results.", "values": {"filled_shells": {"Y 4d": {"electrons_per_atom": 2.0, "centre_eV": -2.07, "lower_mark_eV": -3.7, "upper_mark_eV": -0.3}, "Ir 5d": {"electrons_per_atom": 8.2, "centre_eV": -2.79, "lower_mark_eV": -3.4, "upper_mark_eV": -2.0}}, "states_at_the_fermi_level_per_eV_per_atom": 0.58, "mean_states_per_eV_per_atom_in_ranges_from_the_fermi_level": {"−1.5 to 0 eV": 0.56, "−0.3 to 0 eV": 0.63, "0 to 0.3 eV": 1.34, "0 to 1.5 eV": 1.12}, "shares_at_the_fermi_level_percent": {"Y 4d": 79, "Ir 5d": 8, "the rest": 13}, "states_at_the_fermi_level_per_eV_per_atom_of_its_element": {"Y 4d": 0.65, "Ir 5d": 0.15}}, "structure": {"cell": {"a": 9.813, "c": 6.258}, "sites": [["Y", "2b", "1/3", "2/3", 0], ["Y", "6c", 0.1246, 0.8754, 0.2059], ["Y", "6c", 0.4587, 0.5413, 0.5247], ["Ir", "6c", 0.1889, 0.8111, 0.7875]], "relaxed_in": "r²SCAN", "starting_structure": "a guess, made by putting other elements into another crystal's structure, and relaxing or resizing it with learned potentials"}, "ground_state": {"method": "r²SCAN", "program": "our DFT code", "energy_above_hull_meV_per_atom": 27, "magnetic_order": "none"}, "notes_on_the_results": {"notes": ["Within 1.5 eV of the Fermi level the density of states, per eV and atom and averaged over about 0.1 eV, is highest (1.93) at +0.30 eV. It stays above half of that from +0.08 to +0.68 eV. Within 1.5 eV of the Fermi level it is lowest (0.33) at −1.15 eV.", "The remaining notes are on the crystal's structure and ground state.", "The crystal lies 27 meV per atom above another structure of this formula, one built by analogy with a form of Pr₇Ru₃, in space group Pnma."]}, "run_times": {"this_property": ["Our DFT code, r²SCAN single point with density of states (20 atoms, 150 k-points, 704-point k-mesh for the density of states): 2.8 min on 16 vCPUs (Intel Xeon)."]}}